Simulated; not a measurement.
{"series": "Selective deposition: TaCl₅ [tantalum pentachloride] on a layer of each inhibitor on bare Mo(110)", "what_changes": "the inhibitor", "about": "These values are gathered from the members' own records, and the series may have further members that aren't given here. A pair of members is compared in the methods that have both. The methods disagree on it if two put it in opposite orders, each by more than any stated margin, and it's otherwise too close to tell if one is within that margin. Signs are counted likewise. A percentage is null where the mean size is within the margin. Agreement between methods doesn't show that they're right.", "quantities": [{"quantity": "the whole precursor's adsorption energy on the full layer, in eV", "methods_and_checks": ["Plane-wave PAW DFT on slabs in the DFT code. Learned potentials proposed the structures, r²SCAN+rVV10 converged them, and any other method is a single point on those. Energies have no zero-point terms. Each member has the fastest of its searched reactions, by transition-state theory at 250 °C and 10 Pa, so the sort can change along the series. A product can fall back until its by-product leaves, or until a further step uses it up, which is assumed to take a second. An H atom that splits off an arriving molecule on a metal is assumed not to return. The layer is one packing in a small periodic cell, on an ideal slab, and a missing molecule repeats in every cell. A real layer has a range of gaps, and boundaries and dirt, and can spread aside to make room. A co-reactant can also change it, as by hydrolysing a silane's remaining ligands. So these numbers don't say whether a real film grows. No barrier in a layer has been checked against a measurement. Forty cases on layers were searched again, from another seed and with twice the effort. In r²SCAN+rVV10, 76 bound states moved by 0.06 eV on average (5% of the binding), and three were lower by 0.2 to 0.9 eV. 126 reactions' tops moved by 0.15 eV (13% of their mean distance from the gas's level): 12 were lower by 0.2 to 1.3 eV, and 14 higher by 0.2 to 1.0. So the fastest rate at 250 °C moved over a hundredfold on 17 of 75 faces. Both searches share their potentials and their rules for sites, and can miss the same path. These are calculated steps on ideal slabs, and no forecast of whether or where a film grows, even where the methods agree. A rule that we built on such steps called 22 of 50 published cases of selective deposition rightly (44%), where always saying “no selectivity” gets 25."], "members": [{"member": "SiMe₃(NMe₂) [(dimethylamino)trimethylsilane]", "r²SCAN+rVV10": -1.14, "rev-vdW-DF2": -0.8, "optB88-vdW": -1.0}, {"member": "aniline", "r²SCAN+rVV10": -1.09, "rev-vdW-DF2": -0.87, "optB88-vdW": -1.03}]}, {"quantity": "the energy of the fastest reaction's top on the full layer, from the reactants, in eV", "methods_and_checks": ["Plane-wave PAW DFT on slabs in the DFT code. Learned potentials proposed the structures, r²SCAN+rVV10 converged them, and any other method is a single point on those. Energies have no zero-point terms. Each member has the fastest of its searched reactions, by transition-state theory at 250 °C and 10 Pa, so the sort can change along the series. A product can fall back until its by-product leaves, or until a further step uses it up, which is assumed to take a second. An H atom that splits off an arriving molecule on a metal is assumed not to return. The layer is one packing in a small periodic cell, on an ideal slab, and a missing molecule repeats in every cell. A real layer has a range of gaps, and boundaries and dirt, and can spread aside to make room. A co-reactant can also change it, as by hydrolysing a silane's remaining ligands. So these numbers don't say whether a real film grows. No barrier in a layer has been checked against a measurement. Forty cases on layers were searched again, from another seed and with twice the effort. In r²SCAN+rVV10, 76 bound states moved by 0.06 eV on average (5% of the binding), and three were lower by 0.2 to 0.9 eV. 126 reactions' tops moved by 0.15 eV (13% of their mean distance from the gas's level): 12 were lower by 0.2 to 1.3 eV, and 14 higher by 0.2 to 1.0. So the fastest rate at 250 °C moved over a hundredfold on 17 of 75 faces. Both searches share their potentials and their rules for sites, and can miss the same path. These are calculated steps on ideal slabs, and no forecast of whether or where a film grows, even where the methods agree. A rule that we built on such steps called 22 of 50 published cases of selective deposition rightly (44%), where always saying “no selectivity” gets 25."], "members": [{"member": "SiMe₃(NMe₂) [(dimethylamino)trimethylsilane]", "note": "[C₅H₁₄NSi]* + TaCl₅ → Cl* + [C₅H₁₄NSi]TaCl₄*, where the inhibitor's group is in square brackets. It's taken to have no barrier, which DFT didn't test."}, {"member": "aniline", "note": "[C₆H₅N]H* + TaCl₅ → [C₆H₅N]TaCl₄* + HCl, where the inhibitor's group is in square brackets.", "r²SCAN+rVV10": 0.16, "rev-vdW-DF2": 0.26, "optB88-vdW": 0.01}]}, {"quantity": "the whole precursor's adsorption energy on the layer with one molecule missing, in eV", "methods_and_checks": ["Plane-wave PAW DFT on slabs in the DFT code. Learned potentials proposed the structures, r²SCAN+rVV10 converged them, and any other method is a single point on those. Energies have no zero-point terms. Each member has the fastest of its searched reactions, by transition-state theory at 250 °C and 10 Pa, so the sort can change along the series. A product can fall back until its by-product leaves, or until a further step uses it up, which is assumed to take a second. An H atom that splits off an arriving molecule on a metal is assumed not to return. The layer is one packing in a small periodic cell, on an ideal slab, and a missing molecule repeats in every cell. A real layer has a range of gaps, and boundaries and dirt, and can spread aside to make room. A co-reactant can also change it, as by hydrolysing a silane's remaining ligands. So these numbers don't say whether a real film grows. No barrier in a layer has been checked against a measurement. Forty cases on layers were searched again, from another seed and with twice the effort. In r²SCAN+rVV10, 76 bound states moved by 0.06 eV on average (5% of the binding), and three were lower by 0.2 to 0.9 eV. 126 reactions' tops moved by 0.15 eV (13% of their mean distance from the gas's level): 12 were lower by 0.2 to 1.3 eV, and 14 higher by 0.2 to 1.0. So the fastest rate at 250 °C moved over a hundredfold on 17 of 75 faces. Both searches share their potentials and their rules for sites, and can miss the same path. These are calculated steps on ideal slabs, and no forecast of whether or where a film grows, even where the methods agree. A rule that we built on such steps called 22 of 50 published cases of selective deposition rightly (44%), where always saying “no selectivity” gets 25."], "members": [{"member": "SiMe₃(NMe₂) [(dimethylamino)trimethylsilane]", "r²SCAN+rVV10": -4.93, "rev-vdW-DF2": -4.48, "optB88-vdW": -4.46}, {"member": "aniline", "r²SCAN+rVV10": -3.87, "rev-vdW-DF2": -3.46, "optB88-vdW": -3.42}]}]}